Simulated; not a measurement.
{"property": "local vibrational modes of a defect", "host": "monoclinic ZrO₂", "formula": "ZrO2", "defect": "C on a site of O paired with Si on a site of Zr", "symbol": "C_O–Si_Zr", "charge": "+2", "space_group_of_the_host": "P2_1/c", "series": ["Local modes of C on a site of O paired with another defect, in monoclinic ZrO₂", "Local modes of C_O–Si_Zr in monoclinic ZrO₂, by charge", "Local modes of C_O–Si_Zr(+2) across hosts"], "method": "Every value is calculated by DFT, and not measured, in the plane-wave PAW program VASP 6.6.1, and is in the meta-GGA r²SCAN unless it's under another method's name. The cell has 72 sites, on the lattice of r²SCAN in our DFT code, with one mean-value k-point, a cutoff of 500 eV and the PAW files C_GW_new, O_GW_new, Si and Zr_sv_GW. Its charge has a uniform background, and its forces no correction for that. Each run began with a rough one in PBEsol, from neutral atoms, whose mismatch in charge can set off a BRMIX warning there. The form and spin that it starts from were the lowest at this charge in HSE06, in a search of many sites, shapes and spins in our DFT code, on an earlier build, in which this charge is stable for some Fermi levels. That leaves out states whose carrier spreads into the host's bands. Such a search misses a lower form in about 4% of cases. r²SCAN relaxed that start, and moved each light atom (C#2 and Si#1) by ±0.02 Å along three axes. The other force constants began as the perfect supercell's in r²SCAN, with guessed springs for new bonds. Those that a local mode needs were then calculated, by further moves along it, until at least 95% of it lay along calculated moves. That analysis is by our own code. To compare methods, the screened hybrid HSE06 and the GGAs PBEsol and RPBE were each set to relax the defect in that cell, and to move it there along the highest of those modes, up to three (only the highest of a degenerate set), allowing for a small change in their shape. All keep that one lattice. Each method's own would change its values. There is no dispersion term, spin–orbit coupling, temperature or zero-point expansion of the lattice.", "lab_check": "For modes of heavier atoms, r²SCAN passed a check against 45 measured lines in semiconductors, with none in an oxide. It found no mode for one. Its harmonic values of the rest were 2.0% off on average and 9% at worst, and its changes between defects in one host were 8% off, with the right sign in 269 of the 270 that were over 3%. HSE06 was about 2% off, and PBEsol and RPBE 3 to 4% too low. Over both H and heavier atoms, 45 isotope shifts were 4.6% off. Most of the measured lines were read in abstracts, reviews and tables, and no mode in a gap of the host's bands was among them.", "known_error": "In 95 defects in oxides, nitrides and other crystals with wide gaps, a cell of about twice this size changed local modes by 0.5% on average and 2.6% at most, but for one that relaxed otherwise. A 2×2×2 k-mesh changed those of about 120 defects by 0.2% on average and 3% at most. Harder PAW files at 950 eV changed 115 defects' modes by 0.5% on average and 7% at most. Moving every atom changed three defects' by at most 0.2%. A mode near a band's edge can count as local in one cell and not in another, and one can be missed if it's weakly localised, above all in a gap, or if it lies mostly on a displaced neighbour. Under 1,000 cm⁻¹ HSE06's values, which come from its forces, are now and then rough. ", "definitions": "A local mode here lies outside the perfect crystal's phonon bands (over 1% above their top, or in a gap and 2.5% clear of them), and has at least 30% of its kinetic energy on the light atoms and their neighbours. The defect's other atoms may have modes of their own, which are given apart, and only where they were calculated and lie over 2% above the bands. The point group is that of the atoms within about 3 Å of the defect, to 0.05 Å. Modes that it makes degenerate are given as one, at their mean, since the cell's shape and its k-points can split them, and can lower the point group too. Wavenumbers are harmonic unless they're called anharmonic, and are for each element's commonest isotope. Whether a mode shows in infrared absorption or Raman scattering isn't calculated. A light atom's force constants and own wavenumbers are with every other atom held, along its three principal axes, and aren't lines of a spectrum. Its quartiles are those of the wavenumbers among which its kinetic energy along that axis is shared once all atoms move. Inside the host's bands these are rough, since they rest mostly on the perfect crystal's force constants, and are no sharp lines. A small v is a vacancy.", "structure_in_r²SCAN": {"shape": "One Si lies 0.70 Å from a 7-fold site of Zr, with 4 O at 1.72 to 1.86 Å and 1 C at 1.85 Å. One C lies between the sites, with 2 O at 1.42 to 1.46 Å, 1 Si at 1.85 Å and 1 Zr at 2.45 Å. A 3-fold site of O is empty, 2.60 Å from the Si and 1.55 Å from the C. Those two atoms are 1.85 Å apart.", "point_group": "C1", "atoms_Å": {"Si#1": "0.000 0.000 0.000", "C#2": "1.736 -0.483 0.407", "O#3": "2.093 -1.496 -0.526", "O#4": "1.618 -1.084 1.734", "O#5": "-0.124 1.222 -1.209", "O#6": "-0.911 -1.145 0.994", "O#7": "-0.420 1.273 1.211", "O#8": "-0.415 -1.138 -1.410", "Zr#9": "3.163 0.181 2.285"}, "largest_force_left_eV/Å": 0.007}, "electrons_in_r²SCAN": {"net_spin_μB": 0, "least_gap_within_one_spin_at_the_k_point_eV": 2.51, "energies_of_other_net_spins_above_it_unrelaxed_eV": {"2 μB": 2.71}}, "top_of_the_host's_phonon_bands_in_r²SCAN": "806 cm⁻¹, from the force constants of a perfect cell of 144 sites. Those lack the long-range field of the longest longitudinal optical waves, which may lie higher, or in a gap. Without that field a gap among the optical bands can also close, and a mode in it then isn't listed.", "local_modes": [{"r²SCAN_wavenumber_cm⁻¹": 1032, "degeneracy": 1, "lies": "28% above the host's phonon bands", "shares_of_its_kinetic_energy": {"C#2": 0.67, "O#3": 0.18, "Si#1": 0.07, "O#4": 0.06}, "moves_for_a_longest_of_1": {"Si#1": "-0.21 0.04 -0.05", "C#2": "0.73 -0.68 0.10", "O#3": "-0.23 0.35 0.17", "O#4": "-0.01 0.18 -0.18", "O#5": "0.03 -0.04 0.03"}, "changes_of_bonds_with_those_moves": {"C#2–O#3": -1.02, "C#2–O#4": -0.55, "Si#1–C#2": 1.1, "C#2–Zr#9": -0.31, "Si#1–O#5": -0.13}, "isotopes_in_r²SCAN": [{"change": "¹³C in place of ¹²C at C#2", "wavenumber_cm⁻¹": 1006, "shift_cm⁻¹": -26.8}, {"change": "³⁰Si in place of ²⁸Si at Si#1", "wavenumber_cm⁻¹": 1030, "shift_cm⁻¹": -2.4}, {"change": "¹⁸O in place of ¹⁶O at O#3", "wavenumber_cm⁻¹": 1023, "shift_cm⁻¹": -9.7}], "by_method_cm⁻¹": {"r²SCAN": 1032, "HSE06": 1056, "PBEsol": 1020, "RPBE": 1013}, "methods'_range_as_%_of_their_mean": 4.1}, {"r²SCAN_wavenumber_cm⁻¹": 861, "degeneracy": 1, "lies": "7% above the host's phonon bands", "shares_of_its_kinetic_energy": {"C#2": 0.54, "O#3": 0.26, "O#4": 0.07, "Si#1": 0.05}, "moves_for_a_longest_of_1": {"Si#1": "-0.19 0.06 0.00", "C#2": "0.29 0.22 0.93", "O#3": "0.19 -0.40 -0.41", "O#4": "0.04 0.19 -0.23", "O#7": "0.05 -0.02 -0.03", "O#8": "0.04 -0.04 -0.04"}, "changes_of_bonds_with_those_moves": {"C#2–O#3": 1.3, "C#2–O#4": -1.02, "Si#1–C#2": 0.62, "C#2–Zr#9": -0.97, "Si#1–O#7": -0.14}, "isotopes_in_r²SCAN": [{"change": "¹³C in place of ¹²C at C#2", "wavenumber_cm⁻¹": 844, "shift_cm⁻¹": -17.5}, {"change": "³⁰Si in place of ²⁸Si at Si#1", "wavenumber_cm⁻¹": 860, "shift_cm⁻¹": -1.4}, {"change": "¹⁸O in place of ¹⁶O at O#3", "wavenumber_cm⁻¹": 849, "shift_cm⁻¹": -12.4}], "by_method_cm⁻¹": {"r²SCAN": 861, "HSE06": 912, "PBEsol": 878, "RPBE": 851}, "methods'_range_as_%_of_their_mean": 7.0}], "light_atoms_in_r²SCAN": [{"atom": "C#2", "neighbours_Å": {"O#3": 1.423, "O#4": 1.461, "Si#1": 1.848, "Zr#9": 2.45}, "principal_axes": [{"axis": "-0.78 0.60 -0.17", "force_constant_eV/Å²": 36.0, "own_wavenumber_cm⁻¹": 903, "quartiles_cm⁻¹": [680, 1030, 1030]}, {"axis": "0.14 0.44 0.89", "force_constant_eV/Å²": 22.5, "own_wavenumber_cm⁻¹": 715, "quartiles_cm⁻¹": [550, 860, 860]}, {"axis": "0.61 0.67 -0.43", "force_constant_eV/Å²": 16.1, "own_wavenumber_cm⁻¹": 604, "quartiles_cm⁻¹": [450, 600, 740]}]}, {"atom": "Si#1", "neighbours_Å": {"O#5": 1.724, "O#6": 1.769, "O#7": 1.807, "C#2": 1.848, "O#8": 1.859}, "principal_axes": [{"axis": "-0.70 0.58 -0.42", "force_constant_eV/Å²": 38.0, "own_wavenumber_cm⁻¹": 608, "quartiles_cm⁻¹": [410, 540, 800]}, {"axis": "0.70 0.44 -0.57", "force_constant_eV/Å²": 28.5, "own_wavenumber_cm⁻¹": 526, "quartiles_cm⁻¹": [310, 510, 630]}, {"axis": "0.15 0.69 0.71", "force_constant_eV/Å²": 18.0, "own_wavenumber_cm⁻¹": 418, "quartiles_cm⁻¹": [290, 410, 460]}]}], "bonds_by_method_Å": {"mean from C#2 to O#3 and O#4": {"r²SCAN": 1.442, "HSE06": 1.431, "PBEsol": 1.431, "RPBE": 1.447}, "mean from Si#1 to O#5 and O#6": {"r²SCAN": 1.746, "HSE06": 1.738, "PBEsol": 1.76, "RPBE": 1.762}}, "host_crystal": {"primitive_cell_Å": ["5.1534 0.0000 -0.0098", "0.0000 5.2249 0.0000", "-0.8617 0.0000 5.2606"], "supercell_matrices": {"72 sites": [[-1, 1, 1], [-1, -1, 1], [1, 0, 2]]}}, "run_times": ["r²SCAN relaxation, force constants and local modes, in VASP, in the small cell (72 atoms): 2,392 s on 16 vCPUs (AMD EPYC).", "HSE06 relaxation and displacements, in VASP, in the small cell (72 atoms): 3,228 s on 32 vCPUs (Intel Xeon).", "PBEsol relaxation and displacements, in VASP, in the small cell (72 atoms): 766 s on 16 vCPUs (AMD EPYC).", "RPBE relaxation and displacements, in VASP, in the small cell (72 atoms): 496 s on 16 vCPUs (AMD EPYC).", "r²SCAN single point at another spin, in VASP, in the small cell (72 atoms): 169 s on 16 vCPUs (AMD EPYC)."]}